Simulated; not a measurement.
{"material": "Cmce BaSiN₂(010) on I-42d CuBSe₂(101)", "family": "junctions of semiconductors and insulators", "design": {"substrate": "CuBSe2", "film": "BaSiN2", "fit": 1}, "method": "One abrupt interface between two stoichiometric slabs in vacuum, at 0 K, with the film strained to the substrate. Indices are on the axes of each space group's standard setting. Each crystal was relaxed beforehand in r²SCAN+rVV10 in VASP. The learned potential PET-MAD ranked its faces and endings, and with D3 chose the arrangement, and but for magnetic metals and some other magnets set the film's thinning and inner displacements and each slab's far face, which DFT holds as they are. r²SCAN+rVV10 in our DFT code (PAW, 480 eV, dipole correction) relaxed up to 6 Å on each side of the interface, and the same atoms of each slab alone, for up to three pairs of endings. The values are those of the pair with the highest work of separation less the cost of its two cuts, which is the potential's less what the bare slabs gain in DFT. Band edges are those of the unstrained bulk crystals in HSE06, plus any spin–orbit shift from r²SCAN in VASP, lined up by the atoms' potentials in each slab's middle, and followed to the interface along any field there.", "check_against_measurements": {"summary": "The valence offsets were compared with published measurements on 103 pairs, whatever face was measured, and the conduction offsets on 40, many of them derived from measured gaps. They were 0.91 and 0.93 eV off (root mean square). Half of the valence offsets were within 0.38 eV, but 19 missed by over 1 eV, and the worst by 3.9 eV. Sorted afterwards, those with a face that is said to be made neutral by a partly filled plane, or with a warning of a field, did no better than predicting no change, and those with a gap of over 6 eV were about 1.2 eV off. The work and the dipole are unchecked. About a fifth of the library was added after this comparison: most of its magnets, ordered alloys and semimetals, every crystal of over 24 atoms, and those with Pr, Nd or a noble gas.", "properties": {"valence offset": {"bar": "missed, with a mean error in a change of 0.92 eV, against a bar of 0.35 and 1.76 for predicting no change", "least_change_taken_as_resolved": "0.95 eV"}, "conduction offset": {"bar": "missed, with a mean error in a change of 0.70 eV, against a bar of 0.35 and 1.42 for predicting no change", "least_change_taken_as_resolved": "0.95 eV"}}}, "known_limit": "Our DFT code often warns that a k-mesh, which is shifted off Γ, lacks the crystal's symmetry. For 107 bulk crystals with that warning, the HSE06 gaps were within 0.1 eV of VASP's. Its effect on the slabs is untested.", "warnings": ["Nothing tests how far the two crystals would react in time, or whether this interface could be grown. Other faces, endings or oxygen contents can give very different values."], "caution": "Some of these results are doubtful; see the notes after them.", "substrate": {"formula": "CuBSe2", "space_group": "I-42d", "lattice_lengths_A": [5.273, 5.273, 9.643], "face": "(101)", "cells_in_the_ending": 1, "outer_planes_before_relaxing": "Se, B at 0.4 Å, Se at 0.9 Å, B at 1.5 Å", "on_the_relaxed_bare_face": "each element's outermost atom lies at a depth of 0.0 Å for Se, 0.9 Å for B and 2.5 Å for Cu", "hse06_gap_eV": 2.34, "r2scan_rvv10_gap_without_spin_orbit_coupling_eV": 1.66, "spin_orbit_coupling_included": true, "bare_ionisation_energy_eV": 5.74, "bare_electron_affinity_eV": 3.4}, "film": {"formula": "BaSiN2", "space_group": "Cmce", "lattice_lengths_A": [5.599, 11.371, 7.574], "face": "(010)", "cells_in_the_ending": 1, "outer_planes_before_relaxing": "Ba₂, N₄ at 0.7 Å, Si₂ at 1.3 Å, Si₂ at 2.4 Å", "on_the_relaxed_bare_face": "each element's outermost atom lies at a depth of 0.0 Å for Ba, 0.6 Å for N and 1.2 Å for Si", "note": "The lattice lengths are the unstrained crystal's, and the bare levels the strained film's.", "hse06_gap_eV": 4.14, "r2scan_rvv10_gap_without_spin_orbit_coupling_eV": 3.4, "spin_orbit_coupling_included": true, "bare_ionisation_energy_eV": 2.43, "bare_electron_affinity_eV": -1.71}, "fit": "2 cells of BaSiN₂(010) on 3 of CuBSe₂(101), with [10-1] along [1-3-1], in 86.9 Å² and 224 atoms; the film is strained by +4.4% and −1.9% in the plane and −1.2% along its normal", "values": {"valence_offset_eV": 0.91, "conduction_offset_eV": 2.71, "work_of_separation_J_per_m2": 0.43, "shortest_distance_across_A": 3.32, "interface_dipole_eV": -2.39, "alignment": "staggered (type II), with the lower conduction edge in CuBSe₂ and the higher valence edge in BaSiN₂"}, "standard_errors": {}, "definitions": {"valence_offset_eV": "The film's valence edge less the substrate's.", "conduction_offset_eV": "The film's conduction edge less the substrate's.", "work_of_separation_J_per_m2": "The energy to part the interface into two relaxed slabs, with the film still strained.", "shortest_distance_across_A": "The shortest distance between an atom of the substrate and one of the film.", "interface_dipole_eV": "How far joining raises the film's levels against the substrate's, from where a common vacuum level puts them."}, "search": ["the learned potential PET-MAD, with D3's dispersion, relaxed 32 placings of 2 pairs of endings, and has a work of separation of 0.62 J/m² for this one", "CuBSe₂ ends, before relaxing and in one cell of its face, in Se, B at 0.4 Å, Se at 0.9 Å, B at 1.5 Å", "BaSiN₂ ends, before relaxing and in one cell of its face, in Ba₂, N₄ at 0.7 Å, Si₂ at 1.3 Å, Si₂ at 2.4 Å"], "other_endings": ["in the same DFT with CuBSe₂ ending in Cu, Se at 0.6 Å, Cu at 1.2 Å, Se at 1.9 Å, which ranks 0.06 J/m² behind: valence offset +1.45 eV, conduction offset +3.24 eV, dipole −1.36 eV and work of separation 0.37 J/m², with a bare ionisation energy of 5.24 eV for CuBSe₂ and Ba–Se nearest across (its joined cell's furthest atom, of Cu, moved 1.01 Å; less sure, for a field in a slab, next to no gap in the joined cell and states deep in a bare slab's gap)"], "bonding": "shortest distance across 3.32 Å (Ba–Se, the film's atom first); contacts within 1.17 times their covalent radii and 0.7 Å of both atoms' shortest: Ba–Se 6.9 per nm² at 3.32–3.82 Å", "structure": {"cell_A": [[7.91, 5.495, 0.0], [-7.91, 5.495, 0.0], [0.0, 0.0, 53.76]], "symbols": "Cu Se Cu Se B Se B Se Cu Se Cu Se B Se B Se Cu Se Cu Se B Se B Se Cu Se Cu Se B Se B Se Cu Se Cu Se B Se B Se Cu Se Cu Se B Se B Se Cu Se Cu Se B Se B Se Cu Se Cu Se B Se B Se Cu Se Cu Se B Se B Se Cu Se Cu Se B Se B Se Cu Se Cu Se B Se B Se Cu Se Cu Se B Se B Se Ba Ba N N N N Si Si Si Si N N N N Ba Ba Ba Ba N N N N Si Si Si Si N N N N Ba Ba Ba Ba N N N N Si Si Si Si N N N N Ba Ba Ba Ba N N N N Si Si Si Si N N N N Ba Ba Ba Ba N N N N Si Si Si Si N N N N Ba Ba Ba Ba N N N N Si Si Si Si N N N N Ba Ba Ba Ba N N N N Si Si Si Si N N N N Ba Ba Ba Ba N N N N Si Si Si Si N N N N Ba Ba", "substrate_atoms": 96, "positions_from_the_learned_potential_A": [[2.72, 7.02, 6.9], [-0.68, 8.15, 6.63], [-5.02, 3.92, 7.68], [1.24, 6.01, 8.23], [-0.06, 7.65, 8.53], [1.07, 9.32, 9.16], [2.64, 5.52, 9.73], [-1.33, 7.09, 10.1], [2.63, 8.91, 10.88], [-3.71, 5.09, 11.46], [-0.0, 6.78, 12.03], [1.32, 8.59, 12.83], [-0.0, 10.16, 13.19], [-1.56, 6.36, 13.77], [2.64, 8.05, 14.35], [-3.96, 4.12, 14.71], [-0.0, 5.93, 15.5], [1.56, 7.62, 16.08], [-0.0, 9.31, 16.66], [-1.32, 5.62, 17.45], [2.64, 7.2, 17.82], [-4.2, 3.39, 18.4], [-5.28, 5.09, 18.94], [1.3, 6.65, 19.32], [0.02, 8.41, 20.27], [-6.37, 4.72, 20.65], [2.52, 6.27, 21.3], [-1.52, 8.12, 22.01], [-5.31, 4.37, 22.36], [1.02, 5.97, 23.17], [0.23, 7.79, 22.77], [1.15, 9.27, 23.7], [-2.55, 7.02, 6.9], [1.96, 2.66, 6.63], [5.52, 3.92, 7.68], [-4.03, 6.01, 8.23], [2.58, 2.16, 8.53], [3.71, 3.82, 9.16], [-2.63, 5.52, 9.73], [1.3, 1.6, 10.1], [-2.64, 8.91, 10.88], [6.84, 5.09, 11.46], [-5.27, 6.78, 12.03], [3.96, 3.09, 12.83], [2.64, 4.67, 13.19], [1.08, 0.86, 13.77], [-2.64, 8.05, 14.35], [-1.32, 9.62, 14.71], [-5.27, 5.93, 15.5], [-3.71, 7.62, 16.08], [2.64, 3.82, 16.66], [-6.59, 5.62, 17.45], [-2.64, 7.2, 17.82], [-1.56, 8.89, 18.4], [5.27, 5.09, 18.96], [-3.98, 6.66, 19.32], [2.63, 2.95, 20.22], [4.17, 4.7, 20.69], [-2.76, 6.24, 21.29], [1.18, 2.64, 22.07], [5.23, 4.38, 22.42], [-4.25, 5.94, 23.17], [2.87, 2.27, 22.96], [3.97, 3.65, 23.88], [0.08, 1.52, 6.9], [-3.31, 2.66, 6.63], [0.25, 3.92, 7.68], [6.52, 6.01, 8.23], [-2.7, 2.16, 8.53], [-1.56, 3.82, 9.16], [0.0, 0.02, 9.73], [3.94, 7.09, 10.1], [-0.0, 3.41, 10.88], [1.56, 5.09, 11.46], [5.27, 6.78, 12.03], [-1.32, 3.09, 12.83], [-2.64, 4.67, 13.19], [3.71, 6.36, 13.77], [-0.0, 2.55, 14.35], [1.32, 4.12, 14.71], [5.27, 5.93, 15.5], [-1.08, 2.13, 16.08], [-2.64, 3.82, 16.66], [3.96, 5.62, 17.45], [-0.0, 1.7, 17.82], [1.08, 3.39, 18.4], [-0.0, 5.08, 18.94], [-1.34, 1.16, 19.33], [-2.64, 2.95, 20.21], [-1.08, 4.7, 20.68], [-0.1, 0.8, 21.31], [3.77, 8.13, 22.02], [-0.03, 4.36, 22.41], [6.29, 6.0, 23.17], [-2.43, 2.32, 22.88], [-1.47, 3.82, 23.77], [-1.55, 4.98, 47.12], [3.03, 2.22, 47.13], [-4.58, 4.97, 46.47], [-1.84, 7.72, 46.47], [0.75, 0.85, 46.3], [0.75, 9.1, 46.3], [-6.25, 4.98, 45.85], [-0.17, 2.23, 45.85], [-4.07, 4.97, 44.77], [-2.35, 2.22, 44.77], [-3.22, 3.58, 44.24], [-3.19, 6.33, 44.24], [-5.74, 4.97, 44.14], [-0.67, 2.22, 44.14], [-0.68, 10.46, 43.49], [2.17, 7.72, 43.49], [-1.76, 7.7, 41.51], [-4.64, 4.98, 41.51], [-4.6, 7.71, 40.86], [-1.8, 4.96, 40.86], [0.76, 9.09, 40.75], [0.75, 0.84, 40.74], [1.63, 2.22, 40.23], [-0.12, 10.46, 40.23], [3.83, 7.71, 39.16], [-2.32, 4.96, 39.16], [-3.21, 6.33, 38.65], [-3.19, 3.58, 38.64], [2.16, 2.22, 38.53], [-0.65, 10.45, 38.53], [-0.68, 7.72, 37.87], [-5.72, 4.95, 37.88], [-1.76, 4.95, 35.9], [-4.64, 7.73, 35.9], [-4.6, 4.96, 35.24], [-1.8, 7.71, 35.24], [0.76, 0.84, 35.13], [0.75, 9.09, 35.13], [-6.28, 4.97, 34.62], [-0.12, 2.21, 34.62], [-4.08, 4.96, 33.55], [-2.32, 2.21, 33.55], [-3.21, 3.58, 33.04], [-3.19, 6.33, 33.03], [-5.75, 4.96, 32.92], [-0.65, 2.21, 32.92], [-0.68, 10.46, 32.26], [2.19, 7.7, 32.26], [-1.75, 7.71, 30.22], [-4.6, 4.96, 30.26], [-4.63, 7.7, 29.65], [-1.75, 4.98, 29.65], [0.78, 9.07, 29.62], [0.76, 0.83, 29.57], [1.61, 2.21, 29.01], [-0.08, 10.43, 29.02], [3.83, 7.71, 27.95], [-2.25, 4.98, 27.93], [-3.19, 6.35, 27.51], [-3.16, 3.59, 27.53], [2.12, 2.2, 27.32], [-0.6, 10.39, 27.34], [-1.06, 7.73, 26.35], [-5.44, 4.93, 26.54], [6.36, 4.98, 47.12], [3.03, 7.72, 47.13], [3.33, 4.97, 46.47], [-1.84, 2.22, 46.47], [0.75, 6.35, 46.3], [0.75, 3.6, 46.3], [1.66, 4.98, 45.85], [-0.17, 7.72, 45.85], [3.84, 4.97, 44.77], [-2.35, 7.71, 44.77], [4.69, 3.58, 44.24], [4.72, 6.33, 44.24], [2.17, 4.97, 44.14], [-0.67, 7.72, 44.14], [-0.68, 4.96, 43.49], [2.17, 2.22, 43.49], [-1.76, 2.2, 41.51], [3.27, 4.98, 41.51], [3.31, 7.71, 40.86], [6.11, 4.96, 40.86], [0.76, 3.59, 40.75], [0.75, 6.34, 40.74], [1.63, 7.71, 40.23], [-0.12, 4.96, 40.23], [-4.08, 7.71, 39.16], [5.59, 4.96, 39.16], [4.7, 6.33, 38.65], [4.72, 3.58, 38.64], [2.16, 7.71, 38.53], [-0.65, 4.96, 38.53], [-0.68, 2.22, 37.87], [2.19, 4.95, 37.88], [6.15, 4.95, 35.9], [3.27, 7.73, 35.9], [3.31, 4.96, 35.24], [-1.8, 2.21, 35.24], [0.76, 6.34, 35.13], [0.75, 3.59, 35.13], [1.63, 4.97, 34.62], [-0.12, 7.71, 34.62], [3.83, 4.96, 33.55], [-2.32, 7.71, 33.55], [4.7, 3.58, 33.04], [4.72, 6.33, 33.03], [2.16, 4.96, 32.92], [-0.65, 7.71, 32.92], [-0.68, 4.97, 32.26], [2.19, 2.2, 32.26], [-1.76, 2.22, 30.24], [3.31, 4.95, 30.25], [3.31, 7.72, 29.67], [6.16, 4.96, 29.66], [0.74, 3.57, 29.57], [0.81, 6.32, 29.62], [1.63, 7.71, 29.03], [-0.07, 4.98, 29.02], [-4.13, 7.71, 27.94], [5.64, 4.95, 27.95], [4.75, 6.34, 27.53], [4.7, 3.59, 27.53], [2.16, 7.72, 27.35], [-0.58, 5.03, 27.33], [-0.82, 2.16, 26.58], [2.37, 5.04, 26.52]], "relaxed_positions_A": [[2.72, 7.02, 6.9], [-0.68, 8.15, 6.63], [-5.02, 3.92, 7.68], [1.24, 6.01, 8.23], [-0.06, 7.65, 8.53], [1.07, 9.32, 9.16], [2.64, 5.52, 9.73], [-1.33, 7.09, 10.1], [2.63, 8.91, 10.88], [-3.71, 5.09, 11.46], [0.0, 6.78, 12.03], [1.32, 8.59, 12.83], [0.0, 10.16, 13.19], [-1.56, 6.36, 13.77], [2.64, 8.05, 14.35], [-3.96, 4.12, 14.71], [0.0, 5.93, 15.5], [1.56, 7.62, 16.08], [0.0, 9.31, 16.66], [-1.32, 5.62, 17.45], [2.64, 7.2, 17.82], [-4.2, 3.39, 18.4], [-5.28, 5.09, 18.96], [1.31, 6.64, 19.35], [0.03, 8.48, 20.09], [-6.36, 4.7, 20.68], [2.53, 6.22, 21.34], [-1.37, 8.13, 21.95], [-5.29, 4.32, 22.39], [1.06, 5.91, 23.2], [0.15, 7.71, 23.14], [1.22, 9.2, 23.82], [-2.55, 7.02, 6.9], [1.96, 2.66, 6.63], [5.52, 3.92, 7.68], [-4.03, 6.01, 8.23], [2.58, 2.16, 8.53], [3.71, 3.82, 9.16], [-2.63, 5.52, 9.73], [1.3, 1.6, 10.1], [-2.64, 8.91, 10.88], [6.84, 5.09, 11.46], [-5.27, 6.78, 12.03], [3.96, 3.09, 12.83], [2.64, 4.67, 13.19], [1.08, 0.86, 13.77], [-2.64, 8.05, 14.35], [-1.32, 9.62, 14.71], [-5.27, 5.93, 15.5], [-3.71, 7.62, 16.08], [2.64, 3.82, 16.66], [-6.59, 5.62, 17.45], [-2.64, 7.2, 17.82], [-1.56, 8.89, 18.4], [5.26, 5.08, 18.97], [-3.96, 6.65, 19.35], [2.63, 2.96, 20.16], [4.2, 4.67, 20.7], [-2.7, 6.29, 21.33], [1.24, 2.63, 22.06], [5.29, 4.28, 22.42], [-4.21, 5.89, 23.16], [2.9, 2.23, 23.03], [4.02, 3.59, 23.91], [0.08, 1.52, 6.9], [-3.31, 2.66, 6.63], [0.25, 3.92, 7.68], [6.52, 6.01, 8.23], [-2.7, 2.16, 8.53], [-1.56, 3.82, 9.16], [0.0, 0.02, 9.73], [3.94, 7.09, 10.1], [-0.0, 3.41, 10.88], [1.56, 5.09, 11.46], [5.27, 6.78, 12.03], [-1.32, 3.09, 12.83], [-2.64, 4.67, 13.19], [3.71, 6.36, 13.77], [0.0, 2.55, 14.35], [1.32, 4.12, 14.71], [5.27, 5.93, 15.5], [-1.08, 2.13, 16.08], [-2.64, 3.82, 16.66], [3.96, 5.62, 17.45], [0.0, 1.7, 17.82], [1.08, 3.39, 18.4], [-0.01, 5.08, 18.97], [-1.33, 1.16, 19.34], [-2.65, 2.95, 20.22], [-1.06, 4.68, 20.69], [-0.08, 0.81, 21.34], [3.79, 8.09, 22.02], [-0.0, 4.32, 22.45], [6.33, 5.93, 23.16], [-2.4, 2.25, 22.87], [-1.44, 3.73, 23.79], [-1.5, 4.98, 47.13], [3.09, 2.23, 47.14], [-4.53, 4.97, 46.48], [-1.78, 7.72, 46.48], [0.8, 0.85, 46.31], [0.8, 9.1, 46.31], [-6.2, 4.98, 45.86], [-0.11, 2.23, 45.86], [-4.01, 4.97, 44.78], [-2.3, 2.22, 44.78], [-3.17, 3.58, 44.25], [-3.14, 6.33, 44.25], [-5.69, 4.98, 44.15], [-0.62, 2.23, 44.15], [-0.62, 10.46, 43.49], [2.23, 7.72, 43.5], [-1.71, 7.7, 41.52], [-4.58, 4.98, 41.52], [-4.55, 7.71, 40.87], [-1.74, 4.96, 40.87], [0.81, 9.09, 40.76], [0.8, 0.84, 40.75], [1.68, 2.22, 40.24], [-0.07, 10.46, 40.24], [3.89, 7.71, 39.17], [-2.27, 4.96, 39.17], [-3.15, 6.33, 38.66], [-3.14, 3.58, 38.65], [2.21, 2.22, 38.54], [-0.6, 10.45, 38.54], [-0.63, 7.72, 37.88], [-5.66, 4.95, 37.88], [-1.71, 4.95, 35.91], [-4.58, 7.73, 35.91], [-4.55, 4.96, 35.25], [-1.74, 7.71, 35.25], [0.81, 0.85, 35.14], [0.8, 9.09, 35.14], [-6.23, 4.97, 34.62], [-0.07, 2.22, 34.62], [-4.02, 4.96, 33.56], [-2.27, 2.21, 33.55], [-3.15, 3.58, 33.05], [-3.14, 6.33, 33.04], [-5.7, 4.97, 32.93], [-0.6, 2.21, 32.93], [-0.63, 10.46, 32.27], [2.25, 7.7, 32.27], [-1.74, 7.71, 30.28], [-4.54, 4.96, 30.3], [-4.6, 7.7, 29.67], [-1.7, 4.97, 29.68], [0.83, 9.08, 29.6], [0.79, 0.84, 29.56], [1.65, 2.21, 29.02], [-0.05, 10.44, 29.03], [3.85, 7.71, 27.98], [-2.22, 4.97, 27.96], [-3.15, 6.34, 27.56], [-3.13, 3.58, 27.58], [2.17, 2.21, 27.33], [-0.57, 10.41, 27.35], [-0.93, 7.73, 26.49], [-5.44, 4.94, 26.64], [6.41, 4.98, 47.13], [3.09, 7.72, 47.14], [3.38, 4.97, 46.48], [-1.78, 2.22, 46.48], [0.8, 6.35, 46.31], [0.8, 3.6, 46.31], [1.71, 4.98, 45.86], [-0.11, 7.72, 45.86], [3.9, 4.97, 44.78], [-2.3, 7.71, 44.78], [4.74, 3.58, 44.25], [4.77, 6.33, 44.25], [2.22, 4.98, 44.15], [-0.62, 7.72, 44.15], [-0.62, 4.96, 43.49], [2.23, 2.22, 43.5], [-1.71, 2.2, 41.52], [3.33, 4.98, 41.52], [3.36, 7.71, 40.87], [6.17, 4.96, 40.87], [0.81, 3.59, 40.76], [0.8, 6.34, 40.75], [1.68, 7.71, 40.24], [-0.07, 4.96, 40.24], [-4.02, 7.71, 39.17], [5.64, 4.96, 39.17], [4.76, 6.33, 38.66], [4.77, 3.58, 38.65], [2.21, 7.71, 38.54], [-0.6, 4.96, 38.54], [-0.63, 2.22, 37.88], [2.25, 4.95, 37.88], [6.2, 4.95, 35.91], [3.33, 7.73, 35.91], [3.36, 4.96, 35.25], [-1.74, 2.21, 35.25], [0.81, 6.34, 35.14], [0.8, 3.59, 35.14], [1.68, 4.97, 34.62], [-0.07, 7.71, 34.62], [3.89, 4.96, 33.56], [-2.27, 7.71, 33.55], [4.76, 3.58, 33.05], [4.77, 6.33, 33.04], [2.21, 4.97, 32.93], [-0.6, 7.71, 32.93], [-0.63, 4.97, 32.27], [2.25, 2.2, 32.27], [-1.75, 2.22, 30.3], [3.37, 4.95, 30.29], [3.33, 7.71, 29.69], [6.2, 4.95, 29.69], [0.8, 3.58, 29.56], [0.83, 6.33, 29.61], [1.67, 7.71, 29.04], [-0.04, 4.97, 29.03], [-4.08, 7.71, 27.96], [5.68, 4.95, 27.97], [4.77, 6.33, 27.58], [4.75, 3.58, 27.59], [2.19, 7.7, 27.36], [-0.55, 5.0, 27.34], [-0.79, 2.17, 26.68], [2.41, 5.01, 26.6]], "largest_force_eV_per_A": 0.07}, "notes_on_the_results": {"warnings": ["Alone, the slab of BaSiN₂ has states deep in its gap, as a face that isn't fully reconstructed does. Its bare levels, the dipole and the work may therefore be far from a real surface's, and so may the line-up where the crystals hardly bond.", "The joined cell has next to no gap in r²SCAN, so the offsets depend on how the states there are filled."]}, "run_times": ["structure search with the learned potential PET-MAD and D3 (224 atoms): 457 s on 16 vCPUs (AMD EPYC).", "r²SCAN+rVV10 potentials and edges of a bulk crystal in our DFT code, 2 runs (8 to 16 atoms): 5 to 9 s each on 16 vCPUs (AMD EPYC).", "HSE06 band edges of a bulk crystal in our DFT code, 2 runs (8 to 16 atoms): 11 to 15 s each on 16 vCPUs (AMD EPYC, Intel Xeon).", "r²SCAN+rVV10 relaxation of a slab in our DFT code, 6 runs (96 to 224 atoms): 95 to 3,626 s each on 16 vCPUs (AMD EPYC, Intel Xeon).", "r²SCAN+rVV10 single point of a slab in our DFT code, 2 runs (224 atoms): 713 to 763 s each on 60 vCPUs (Intel Xeon).", "r²SCAN+rVV10 single point of a slab in our DFT code, 3 runs (96 to 128 atoms): 158 to 300 s each on 16 vCPUs (AMD EPYC, Intel Xeon)."]}